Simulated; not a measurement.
{"property": "migration barrier, by several methods", "host": "GaP", "host_structure": "zinc-blende", "defect": "interstitial Co", "charge": 1, "unpaired_electrons": 2, "definition": "The highest point of the lowest path that was found on which the guest can travel without end in at least one direction, counted from the defect's lowest form (a form is a relaxed local minimum), at a fixed charge and spin. As for diffusion in equilibrium, the path needn't pass through that form, though a guest that starts there has to get out of it first. The guest may take a host atom's site while that atom stays beside it (within 3.3 Å for the lowest form, unless the path has a lower one, and about 4.7 Å on the way, or 0.3 Å more in the larger cell). It leaves out the energy to form the defect, and any trapping at others. That path is r²SCAN's, for travel in all three dimensions. A rough first look in r²SCAN tried the charges +3, +2, +1 and 0. This one was taken as the lowest of those over part of the gap. It needn't be the stable one at a given Fermi level.", "in_every_method": "The structures are r²SCAN's, in fixed supercells on the host's r²SCAN lattice, and the other methods' values are at those. A method shares the doubts of those that it builds on. There is no zero-point, thermal or spin–orbit term, and the two functionals have no added dispersion term. The number of unpaired electrons is held. A charged cell has a uniform background, and no correction, which would nearly cancel in a barrier.", "check_against_measurements": "The measured barriers were of guests and vacancies, mostly in silicon, all under 2.1 eV, and none of a halogen. RPA+ and CCSD(T) came no nearer than r²SCAN. The search can miss a lower form or path, which no later method would mend, and a measured barrier can include trapping or be along a harder direction.", "methods": [{"method": "r²SCAN", "program": "dft", "how": "Plane-wave PAW DFT, on the host's r²SCAN lattice, with the supercell fixed and all atoms free. Forms were relaxed from many starts and joined by climbing-image elastic bands, in r²SCAN at 420 eV, in 64 sites with 2×2×2 k-points. The search then went on from its low forms and hops in 216 sites with one mean-value k-point. In all it took 99 relaxations and 42 bands in r²SCAN. r²SCAN's barrier is from single points on the deciding structures, at 520 eV with 2×2×2 k-points. Those runs were made earlier, and aren't among the times below.", "known_error": "It missed 20 measured barriers in covalent semiconductors by 0.11 eV on average (at worst 0.75 too low).", "barrier_eV": 0.59}, {"method": "HSE06", "program": "dft", "how": "r²SCAN's value, plus the change from r²SCAN to HSE06 in self-consistent single points, in 64 sites at 520 eV with 2×2×2 k-points.", "known_error": "It missed 20 measured barriers in covalent semiconductors by 0.14 eV on average (at worst 0.76 too low).", "barrier_eV": 0.68}, {"method": "RPA+ on r²SCAN's orbitals", "program": "dft", "how": "r²SCAN's value, plus the change from r²SCAN to exact exchange with random-phase correlation and a local short-range correction, evaluated once on r²SCAN's orbitals. That is for the whole cell of 64 sites at 500 eV, without the cores' correlation, at the one k-point (½, ½, 0).", "known_error": "It missed 19 measured barriers in covalent semiconductors by 0.11 eV on average (at worst 0.78 too low). Another k-point moved its change by up to 0.24 eV in a test with a small gap, and by 0.03 or less in four others.", "barrier_eV": 0.64, "each_run_with_its_scf": ["22.6 minutes on 32 vCPUs, with 24 GiB", "23.9 minutes on 32 vCPUs, with 24 GiB"]}, {"method": "RPA+ on HSE06's orbitals", "program": "dft", "how": "HSE06's value, plus the change from HSE06 to exact exchange with random-phase correlation and a local short-range correction, evaluated once on HSE06's orbitals. That is for the whole cell of 64 sites at 500 eV, without the cores' correlation, at the one k-point (½, ½, 0).", "known_error": "It missed 20 measured barriers in covalent semiconductors by 0.11 eV on average (at worst 0.77 too low). Other k-points moved its change by up to 0.05 eV in five hops in Si and Ge.", "barrier_eV": 0.67, "each_run_with_its_scf": ["34.8 minutes on 32 vCPUs, with 34 GiB", "23.6 minutes on 32 vCPUs, with 34 GiB"]}, {"method": "CCSD(T) embedded in RPA+", "program": "dft", "how": "The value in RPA+ on HSE06's orbitals, plus the change when coupled cluster with singles, doubles and perturbative triples replaces it for a region around the defect, in the same cell and at the same k-point. It keeps about 8 to 11 virtual natural orbitals for each occupied one, with an MP2 correction for more. The rest of the crystal stays in RPA+.", "known_error": "It missed 20 measured barriers in covalent semiconductors by 0.11 eV on average (at worst 0.73 too low). A larger region or more virtual orbitals moved it by up to 0.03 eV in five simple closed-shell hops.", "why_null": "It wasn't run, since a region of whole shells, with all the nearest neighbours of the atoms that change, would have over about 33 occupied orbitals, the limit that was set for these machines' memory.", "barrier_eV": null}], "structures": {"about": "r²SCAN's places in the smaller cell, in Å, of the atoms near the change, at the minimum and then at the saddle, where like atoms are paired by nearness. The saddle needn't lie beside the minimum, so the arrows needn't show a single hop, and an atom's periodic image may be nearer to the guest than the place that is shown.", "unit_cell_ang": [[5.451, 0.0, 0.0], [0.0, 5.451, 0.0], [0.0, 0.0, 5.451]], "supercell_ang": [[0.0, 0.0, 10.902], [10.902, 0.0, 0.0], [0.0, 10.902, 0.0]], "atoms": ["Co 0.00 0.00 0.00 → 0.51 0.36 0.52", "Ga 1.43 -1.43 1.43 → 1.44 -1.55 1.43", "P 0.00 0.00 2.70 → -0.05 0.03 2.75", "P 2.71 0.00 -0.01 → 2.76 0.02 -0.05", "P 0.00 2.72 -0.01 → -0.01 2.68 0.00", "Ga -1.44 1.44 1.43 → -1.55 1.42 1.45", "Ga 1.43 1.44 -1.44 → 1.45 1.41 -1.54", "Ga -1.44 -1.43 -1.44 → -1.35 -1.32 -1.36", "P 0.00 -2.71 -0.01 → 0.00 -2.74 -0.01", "P -2.72 0.00 -0.01 → -2.77 0.01 0.00", "P 0.00 0.00 -2.72 → 0.01 0.00 -2.77"]}, "run_times": ["r²SCAN single point, in the DFT code, 2 runs (65 atoms): 66 to 68 s each on 16 vCPUs (AMD EPYC).", "HSE06 single point, in the DFT code, 2 runs (65 atoms): 250 to 483 s each on 16 vCPUs (AMD EPYC).", "RPA+ single point on r²SCAN's orbitals, in the DFT code, 2 runs (65 atoms): 1,360 to 1,439 s each on 32 vCPUs (AMD EPYC).", "RPA+ single point on HSE06's orbitals, in the DFT code, 2 runs (65 atoms): 1,418 to 2,088 s each on 32 vCPUs (AMD EPYC)."]}